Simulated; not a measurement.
{"series": "Zn clusters on bare monoclinic HfO₂(-111)", "what_changes": "the number of atoms", "about": "These values are gathered from the members' own records, and the series may have further members that aren't given here. A pair of members is compared in the methods that have both. The methods disagree on it if two put it in opposite orders, each by more than any stated margin, and it's otherwise too close to tell if one is within that margin. Signs are counted likewise. A percentage is null where the mean size is within the margin. Agreement between methods doesn't show that they're right.", "quantities": [{"quantity": "heaped less flat, for the whole cluster (positive if flat is lower), in eV", "methods_and_checks": ["Slab DFT in our DFT code, on the lowest flat and heaped clusters that a search with learned potentials and DFT found. Each semilocal method relaxed those, and any hybrid's or VASP's values are single points. A positive binding is a gain. One that breaks or much stretches a bond of the slab counts as reacted, and is used only where no other was found, or where most clusters react. A cluster is heaped if an atom sits on top of others, or stands over 1.2 Å above one and clearly further from the slab, so an upright one counts. Any other is called flat, and can be tilted, puckered or even three-dimensional. Either may be a saddle. This method missed our own marks against measurements. In r²SCAN+rVV10, dimers' binding on metals had a median error of 47% (0.09 eV; always guessing the measured median gives 34%), too strong in 6 of 14, with the right sign in 10 of 11 changes over 0.1 eV. Lone atoms' binding, nearly all on metals, had a median error of 26% (0.53 eV; always guessing the measured median gives 15%), too strong in 21 of 26, with the right sign in 48 of 62 changes over 0.1 eV. Whether the flat cluster of six is the lower gave the observed wetting in 50 of 59 pairs, and wrongly said 'wets' in 9 and 'does not wet' in 0, while guessing that metals alone are wetted gets 50. No nitride, silica or passivated face was among these. The search can miss a form's lowest cluster, and the slab, its mesh or a sheet's cell can be too small. A search of twice the effort from another seed, on 25 random pairs whose surface mostly stays intact, ended over 0.1 eV lower for 8 of 129 structures and as much higher for 1 (by at most 1.2 eV, or 11% of that one's binding against free atoms). It found 6 forms that the first hadn't, and missed 3. With a denser mesh (and a metal one layer thicker) or a wider sheet, the binding per atom of 12 clusters of four against free atoms moved by at most 0.09 eV (2%). Heaped less flat moved by at most 0.11 eV (10% of its mean size), but for one case whose new search missed the lowest heap, by 2.0 eV."], "members": [{"member": "2 atoms", "note": "Its own record lists doubts.", "r²SCAN+rVV10": 0.26, "PBEsol": 0.23, "rev-vdW-DF2": 0.07, "HSE06+D3(BJ)": 0.12}, {"member": "3 atoms", "note": "Its own record lists doubts.", "r²SCAN+rVV10": 0.7, "PBEsol": 0.52, "rev-vdW-DF2": 0.24}, {"member": "4 atoms", "r²SCAN+rVV10": 0.01, "PBEsol": -0.07, "rev-vdW-DF2": 0.0, "HSE06+D3(BJ)": 0.0}, {"member": "5 atoms", "note": "Its flat form's atoms differ in height by 0.9 Å, so that form isn't a level layer.", "r²SCAN+rVV10": -0.14, "PBEsol": -0.24, "rev-vdW-DF2": -0.27}, {"member": "6 atoms", "r²SCAN+rVV10": 0.11, "PBEsol": -0.08, "rev-vdW-DF2": -0.07, "HSE06+D3(BJ)": 0.04}], "agreement": {"margin": 0.05, "all methods": {"on_each_member's_sign": {"agree": 3, "disagree": 1, "too_close_to_tell": 1}, "on_each_pair's_order": {"agree": 9, "disagree": 1}}, "PBEsol against r²SCAN+rVV10": {"on_each_member's_sign": {"agree": 3, "disagree": 1, "too_close_to_tell": 1}, "on_each_pair's_order": {"agree": 9, "disagree": 0, "too_close_to_tell": 1}, "mean_difference": -0.116, "mean_absolute_difference_as_percent_of_the_mean_size": 47.5, "mean_absolute_difference_in_changes_between_members_as_percent_of_their_mean_size": 21.8}, "rev-vdW-DF2 against r²SCAN+rVV10": {"on_each_member's_sign": {"agree": 3, "disagree": 1, "too_close_to_tell": 1}, "on_each_pair's_order": {"agree": 9, "disagree": 1}, "mean_difference": -0.194, "mean_absolute_difference_as_percent_of_the_mean_size": 79.5, "mean_absolute_difference_in_changes_between_members_as_percent_of_their_mean_size": 49.7}, "HSE06+D3(BJ) against r²SCAN+rVV10": {"on_each_member's_sign": {"agree": 1, "disagree": 0, "too_close_to_tell": 2}, "on_each_pair's_order": {"agree": 2, "disagree": 0, "too_close_to_tell": 1}, "mean_difference": -0.0733, "mean_absolute_difference_as_percent_of_the_mean_size": 57.9, "mean_absolute_difference_in_changes_between_members_as_percent_of_their_mean_size": 52.0}}}, {"quantity": "binding of the last atom, against a lone adatom, in eV", "methods_and_checks": ["Slab DFT in our DFT code, on the lowest flat and heaped clusters that a search with learned potentials and DFT found. Each semilocal method relaxed those, and any hybrid's or VASP's values are single points. A positive binding is a gain. One that breaks or much stretches a bond of the slab counts as reacted, and is used only where no other was found, or where most clusters react. A cluster is heaped if an atom sits on top of others, or stands over 1.2 Å above one and clearly further from the slab, so an upright one counts. Any other is called flat, and can be tilted, puckered or even three-dimensional. Either may be a saddle. This method missed our own marks against measurements. In r²SCAN+rVV10, dimers' binding on metals had a median error of 47% (0.09 eV; always guessing the measured median gives 34%), too strong in 6 of 14, with the right sign in 10 of 11 changes over 0.1 eV. Lone atoms' binding, nearly all on metals, had a median error of 26% (0.53 eV; always guessing the measured median gives 15%), too strong in 21 of 26, with the right sign in 48 of 62 changes over 0.1 eV. Whether the flat cluster of six is the lower gave the observed wetting in 50 of 59 pairs, and wrongly said 'wets' in 9 and 'does not wet' in 0, while guessing that metals alone are wetted gets 50. No nitride, silica or passivated face was among these. The search can miss a form's lowest cluster, and the slab, its mesh or a sheet's cell can be too small. A search of twice the effort from another seed, on 25 random pairs whose surface mostly stays intact, ended over 0.1 eV lower for 8 of 129 structures and as much higher for 1 (by at most 1.2 eV, or 11% of that one's binding against free atoms). It found 6 forms that the first hadn't, and missed 3. With a denser mesh (and a metal one layer thicker) or a wider sheet, the binding per atom of 12 clusters of four against free atoms moved by at most 0.09 eV (2%). Heaped less flat moved by at most 0.11 eV (10% of its mean size), but for one case whose new search missed the lowest heap, by 2.0 eV."], "members": [{"member": "2 atoms", "note": "Its own record lists doubts.", "r²SCAN+rVV10": 0.13, "PBEsol": 0.19, "rev-vdW-DF2": 0.05, "HSE06+D3(BJ)": 0.07}, {"member": "3 atoms", "note": "Its own record lists doubts.", "r²SCAN+rVV10": 0.6, "PBEsol": 0.59, "rev-vdW-DF2": 0.27}, {"member": "4 atoms", "r²SCAN+rVV10": 0.26, "PBEsol": 0.38, "rev-vdW-DF2": 0.22}, {"member": "5 atoms", "note": "Its flat form's atoms differ in height by 0.9 Å, so that form isn't a level layer.", "r²SCAN+rVV10": 0.46, "PBEsol": 0.49, "rev-vdW-DF2": 0.36}, {"member": "6 atoms", "r²SCAN+rVV10": 0.6, "PBEsol": 0.6, "rev-vdW-DF2": 0.26}], "agreement": {"margin": 0.05, "all methods": {"on_each_member's_sign": {"agree": 4, "disagree": 0, "too_close_to_tell": 1}, "on_each_pair's_order": {"agree": 5, "disagree": 2, "too_close_to_tell": 3}}, "PBEsol against r²SCAN+rVV10": {"on_each_member's_sign": {"agree": 5, "disagree": 0}, "on_each_pair's_order": {"agree": 9, "disagree": 0, "too_close_to_tell": 1}, "mean_difference": 0.04, "mean_absolute_difference_as_percent_of_the_mean_size": 10.7, "mean_absolute_difference_in_changes_between_members_as_percent_of_their_mean_size": 25.0}, "rev-vdW-DF2 against r²SCAN+rVV10": {"on_each_member's_sign": {"agree": 4, "disagree": 0, "too_close_to_tell": 1}, "on_each_pair's_order": {"agree": 5, "disagree": 2, "too_close_to_tell": 3}, "mean_difference": -0.178, "mean_absolute_difference_as_percent_of_the_mean_size": 43.4, "mean_absolute_difference_in_changes_between_members_as_percent_of_their_mean_size": 66.4}}}, {"quantity": "energy per atom over the bulk metal, in eV", "methods_and_checks": ["Slab DFT in our DFT code, on the lowest flat and heaped clusters that a search with learned potentials and DFT found. Each semilocal method relaxed those, and any hybrid's or VASP's values are single points. A positive binding is a gain. One that breaks or much stretches a bond of the slab counts as reacted, and is used only where no other was found, or where most clusters react. A cluster is heaped if an atom sits on top of others, or stands over 1.2 Å above one and clearly further from the slab, so an upright one counts. Any other is called flat, and can be tilted, puckered or even three-dimensional. Either may be a saddle. This method missed our own marks against measurements. In r²SCAN+rVV10, dimers' binding on metals had a median error of 47% (0.09 eV; always guessing the measured median gives 34%), too strong in 6 of 14, with the right sign in 10 of 11 changes over 0.1 eV. Lone atoms' binding, nearly all on metals, had a median error of 26% (0.53 eV; always guessing the measured median gives 15%), too strong in 21 of 26, with the right sign in 48 of 62 changes over 0.1 eV. Whether the flat cluster of six is the lower gave the observed wetting in 50 of 59 pairs, and wrongly said 'wets' in 9 and 'does not wet' in 0, while guessing that metals alone are wetted gets 50. No nitride, silica or passivated face was among these. The search can miss a form's lowest cluster, and the slab, its mesh or a sheet's cell can be too small. A search of twice the effort from another seed, on 25 random pairs whose surface mostly stays intact, ended over 0.1 eV lower for 8 of 129 structures and as much higher for 1 (by at most 1.2 eV, or 11% of that one's binding against free atoms). It found 6 forms that the first hadn't, and missed 3. With a denser mesh (and a metal one layer thicker) or a wider sheet, the binding per atom of 12 clusters of four against free atoms moved by at most 0.09 eV (2%). Heaped less flat moved by at most 0.11 eV (10% of its mean size), but for one case whose new search missed the lowest heap, by 2.0 eV."], "members": [{"member": "2 atoms", "note": "Its own record lists doubts.", "r²SCAN+rVV10": 1.08, "PBEsol": 1.11, "rev-vdW-DF2": 0.82}, {"member": "3 atoms", "note": "Its own record lists doubts.", "r²SCAN+rVV10": 0.91, "PBEsol": 0.95, "rev-vdW-DF2": 0.74}, {"member": "4 atoms", "r²SCAN+rVV10": 0.9, "PBEsol": 0.92, "rev-vdW-DF2": 0.71}, {"member": "5 atoms", "note": "Its flat form's atoms differ in height by 0.9 Å, so that form isn't a level layer.", "r²SCAN+rVV10": 0.86, "PBEsol": 0.88, "rev-vdW-DF2": 0.67}, {"member": "6 atoms", "r²SCAN+rVV10": 0.81, "PBEsol": 0.83, "rev-vdW-DF2": 0.65}], "agreement": {"margin": 0.04, "all methods": {"on_each_member's_sign": {"agree": 5, "disagree": 0}, "on_each_pair's_order": {"agree": 7, "disagree": 0, "too_close_to_tell": 3}}, "PBEsol against r²SCAN+rVV10": {"on_each_member's_sign": {"agree": 5, "disagree": 0}, "on_each_pair's_order": {"agree": 8, "disagree": 0, "too_close_to_tell": 2}, "mean_difference": 0.026, "mean_absolute_difference_as_percent_of_the_mean_size": 2.9, "mean_absolute_difference_in_changes_between_members_as_percent_of_their_mean_size": 8.5}, "rev-vdW-DF2 against r²SCAN+rVV10": {"on_each_member's_sign": {"agree": 5, "disagree": 0}, "on_each_pair's_order": {"agree": 7, "disagree": 0, "too_close_to_tell": 3}, "mean_difference": -0.194, "mean_absolute_difference_as_percent_of_the_mean_size": 21.3, "mean_absolute_difference_in_changes_between_members_as_percent_of_their_mean_size": 37.3}}}]}